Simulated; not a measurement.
{"formula": "LuRu3O9", "space_group": "P2_1/m", "property": "thermal expansion", "method": {"name": "harmonic phonons by finite displacements in r²SCAN", "program": "Our DFT code for the forces and phonopy 4.13 for the interpolation, with our own scripts for the force constants and sums", "known_error": "In our tests of r²SCAN, 11 of 136 crystals with a measured structure had an imaginary mode, and in 7 crystals whose lowest mode was at 20i to 73i cm⁻¹, VASP's lay within 9 cm⁻¹ of it."}, "notes": ["Wavevectors q are in the reciprocal axes of the conventional cell.", "The remaining notes are on the crystal's structure and ground state.", "r²SCAN can choose the wrong magnetic order, or give one to a crystal that really has none."], "caution": "Some of these results are doubtful; see the notes after them.", "structure": {"cell": {"a": 5.101, "b": 7.23, "c": 7.981, "beta": 94.18}, "sites": [["Lu", "2e", 0.0343, 0.25, 0.4319], ["Ru", "2a", 0, 0, 0], ["Ru", "4f", 0.4633, 0.0045, 0.6939], ["O", "2e", 0.11, 0.25, 0.9848], ["O", "2e", 0.3237, 0.25, 0.6601], ["O", "2e", 0.4065, 0.25, 0.305], ["O", "4f", 0.1467, 0.5676, 0.7864], ["O", "4f", 0.2552, 0.5437, 0.4694], ["O", "4f", 0.3222, 0.5603, 0.1203]], "relaxed_in": "r²SCAN", "starting_structure": "a guess, made by putting other elements into another crystal's structure, and relaxing or resizing it with learned potentials"}, "values": {"mean_linear_expansion_at_300_K_1e-6_per_K": null}, "ground_state": {"method": "r²SCAN", "program": "our DFT code", "energy_above_hull_meV_per_atom": 0, "magnetic_order": "antiferromagnetic"}, "notes_on_the_results": {"notes": ["No expansion was calculated, since the quasi-harmonic approximation needs every phonon to be real.", "There are imaginary modes at 4 of the 8 wavevectors that were calculated. The lowest calculated mode is 106i cm⁻¹ at q = (0, 0, 1/2). It has 78% of its kinetic energy on Ru and 22% on O, and moves the atoms mostly along b. Ru moves furthest. So the crystal would distort at 0 K, unless zero-point motion prevents it. Heat can make such a structure stable, which harmonic phonons can't show.", "The remaining notes are on the crystal's structure and ground state.", "Without a U, the gap in r²SCAN of a compound with moments on an open d shell can be several times too narrow.", "The ground state leaves out spin–orbit coupling, which is strong on Ru, and can change or remove the moments, and with them the order and any gap."]}, "run_times": {"this_property": ["Our DFT code, r²SCAN single point, 196 runs (spin-polarised): from 93 s (52 atoms, 96 k-points) to 6.9 min (104 atoms, 48 k-points) on 16 vCPUs (AMD EPYC), summing to 14 h.", "Our DFT code, PBEsol+U single point, 3 runs (52 atoms, spin-polarised): from 16 s (20 k-points) to 55 s (96 k-points) on 16 vCPUs (AMD EPYC), summing to 1.8 min.", "Our DFT code, PBEsol+U relaxation (52 atoms, 32 k-points, spin-polarised, 5 steps): 37 s on 16 vCPUs (AMD EPYC).", "Our DFT code, PBEsol+U single point with band energies, 3 runs (52 atoms, 72 k-points, spin-polarised): from 67 s (bands at 34 k-points) to 2.4 min (bands at 93 k-points) on 16 vCPUs (AMD EPYC), summing to 4.8 min.", "Our DFT code, PBEsol+U DFPT permittivity and Born charges with their ground state (52 atoms, 72 k-points, spin-polarised): 1.9 h on 32 vCPUs (Intel Xeon).", "phonopy, phonon spectrum and thermal properties from given force constants (26 atoms): 7 s on 4 vCPUs (AMD EPYC).", "phonopy, phonon density of states from given force constants (26 atoms): 3 s on 4 vCPUs (AMD EPYC).", "Together these used 288 vCPU-hours."]}}